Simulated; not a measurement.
{"property": "how strain changes a point defect's energies", "host": "β-Si3N4", "formula": "Si3N4", "defect": "P on a site of Si paired with P on a site of Si", "symbol": "P_Si–P_Si", "method": "Plane-wave PAW DFT, in a supercell of 168 sites with one k-point away from Γ, Gaussian smearing of 0.01 eV and no symmetry, at 0 K and without vibrations, dispersion or spin–orbit coupling. Each charge starts from its own lowest site, structure and spin, which a search of many sites, rebonded shapes and random moves had found in r²SCAN and HSE06, without strain and with an older build. HSE06 relaxed the atoms to 0.005 eV/Å without strain, and to 0.01 at each strain of the series. DD-r²SCAN and r²SCAN each moved the atoms again, without strain. Each method has its own lattice and elastic constants, and its cutoff's middle is 510 eV in HSE06, 570 eV in DD-r²SCAN and 570 eV in r²SCAN. DD-r²SCAN is a dielectric-dependent global hybrid on r²SCAN, whose 24.8% of exact exchange is the inverse of r²SCAN's optical permittivity. Each relaxed cell was searched for lower electronic states. A strained one starts from the unstrained structure and magnetic order, so another form may come lower under strain. Dipoles come from the stress less the perfect supercell's, averaged over the defect's own symmetry. Charged formation energies have Kumagai and Oba's correction, with r²SCAN's static permittivity and its slope in the strain. Their dipoles take the band edge's own slope, in place of the program's estimated offset.", "known_error": "Against measurements, and as a share of their mean size, HSE06 missed the volumes of 12 dopants in Si, Ge, GaAs and diamond by 20% on average, the pressure shifts of 16 levels in Si, Ge, GaAs and InP by 19%, and the traceless dipoles of 6 defects in Si and diamond by 26%, with every clear sign right. Most of those levels' shifts are largely the band's own. No other host was checked, and so no oxide or nitride.", "definitions": "Strain and stress are positive in tension. The conventional cell's a lies along x and its b in the plane of x and y, and tensors are listed as xx, yy, zz, yz, xz and xy. The elastic dipole is minus the formation energy's slope in the strain, with the atoms' chemical potentials fixed. The relaxation volume is that energy's slope in the pressure, where 1 Å³ is 6.24 meV/GPa. It's the crystal's change of volume at a fixed number of sites. An atom's listed neighbours are only its nearest, and may leave out bonds that are over about a tenth longer. A charged defect's values depend on where its electrons go, and have the Fermi level tied to the valence band's top unless they name the conduction band. Where a strain splits either edge, dipoles and slopes take its mean, while the series takes the highest valence state and the lowest conduction one. Under biaxial strain the crystal is a film on the named plane with a free face, and under uniaxial stress a bar along the named direction with free sides, both by linear elasticity. Slopes are for the printed orientation under each equivalent plane or direction. The series takes at each sign the one that lowers the energy most, as if the defect could turn. Each charge is oriented and turned by itself, so the difference of two charges' printed slopes needn't be a level's. The values hold only for the printed form and its copies under the host's symmetry. Any form on an unlike site or along an unlike bond wasn't strained, though it can lie close in energy and have slopes of the other sign.", "notes": ["At the charge +2: In the search this pair lay above its separated parts at every Fermi level, so it isn't bound, and would last only while they can't move.", "By the search it can also take the charge -6 and -4, at which it wasn't strained."], "host_crystal": {"space_group": "P6_3/m", "a_b_c_Å": {"HSE06": [7.598, 7.598, 2.903], "DD-r²SCAN": [7.566, 7.566, 2.892], "r²SCAN": [7.605, 7.605, 2.906]}, "volume_per_atom_Å3": {"HSE06": 10.36, "DD-r²SCAN": 10.24, "r²SCAN": 10.4}, "bulk_modulus_GPa": {"HSE06": 257, "DD-r²SCAN": 269, "r²SCAN": 254}, "elastic_constants_in_HSE06_GPa": {"C11": 439, "C12": 199, "C13": 116, "C33": 571, "C44": 109, "C66": 120}, "band_gap_eV": {"HSE06": 5.78, "DD-r²SCAN": 7.01, "r²SCAN": 4.99}, "gap_under_pressure_meV_per_GPa": {"HSE06": 13.8, "DD-r²SCAN": 14.1, "r²SCAN": 14.4}, "dipole_to_add_per_unit_charge_for_the_conduction_band_in_HSE06_eV": [-4.3, -4.3, 21.1, 0.0, 0.0, 0.0]}, "states": [{"charge": 2, "net_spin_μB": 0, "structure_in_HSE06": {"point_group_within_0.1_Å": "m", "in_words": "One P has 4 N at 1.64 to 1.70 Å, and lies on a site of Si, which in the perfect crystal has 4 neighbours at a mean 1.73 Å. A second has the same distances.", "nearest_atoms_Å": ["P 0.59 -1.37 0.00", "P -0.59 1.37 0.00", "N -1.92 0.40 0.00", "N -0.17 -1.83 -1.38", "N -0.58 2.28 -1.37", "N 2.12 -2.00 0.00", "N -0.17 -1.83 1.38", "N -0.58 2.28 1.37", "N 0.75 0.33 0.00"]}, "Bader_charges_and_volumes_in_HSE06": "P +3.58 e and 3.6 Å³; P +3.58 e and 3.6 Å³; the perfect host's N -2.39 e and 15.7 Å³; the perfect host's Si +3.19 e and 3.2 Å³", "elastic_dipole_eV": {"HSE06": [-7.4, -8.8, -12.2, 0.0, 0.0, -0.3], "DD-r²SCAN": [-7.6, -9.1, -12.7, 0.0, 0.0, -0.3], "r²SCAN": [-7.1, -8.4, -11.6, 0.0, 0.0, -0.3]}, "relaxation_volume_Å3": {"HSE06": -5.8, "DD-r²SCAN": -5.8, "r²SCAN": -5.6}, "relaxation_volume_with_the_Fermi_level_at_the_conduction_band_Å3": {"HSE06": -1.4, "DD-r²SCAN": -1.3, "r²SCAN": -1.0}, "slopes_of_the_formation_energy": {"meV_per_%_of_biaxial_strain": {"(0 0 1)": {"HSE06": 112, "DD-r²SCAN": 116, "r²SCAN": 109}}, "meV_per_%_of_strain_under_uniaxial_stress": {"[1 0 0]": {"HSE06": 22, "DD-r²SCAN": 23, "r²SCAN": 22}, "[1 1 0]": {"HSE06": 41, "DD-r²SCAN": 43, "r²SCAN": 40}, "[0 1 0]": {"HSE06": 34, "DD-r²SCAN": 35, "r²SCAN": 33}}}}, {"charge": 0, "net_spin_μB": 0, "structure_in_HSE06": {"point_group_within_0.1_Å": "m", "in_words": "One P has 1 N at 1.54 Å and 3 N at 1.69 Å, and lies on a site of Si, which in the perfect crystal has 4 neighbours at a mean 1.73 Å. One P lies between the sites, with 3 N at 1.72 to 1.76 Å. A site of Si, which in the perfect crystal has 4 neighbours at a mean 1.73 Å, is empty, with 4 N at 1.73 to 1.89 Å from its middle.", "nearest_atoms_Å": ["P -1.60 -1.82 0.00", "P 1.40 1.28 0.00", "N -1.50 -0.28 0.00", "N -2.35 -2.41 -1.39", "N -0.08 -2.56 0.00", "N -2.35 -2.41 1.40", "N -0.01 2.28 0.00", "N 1.19 0.23 -1.40", "N 1.19 0.23 1.40"]}, "Bader_charges_and_volumes_in_HSE06": "P +3.58 e and 3.5 Å³; P +2.06 e and 12.0 Å³", "elastic_dipole_eV": {"HSE06": [2.8, 1.1, -12.2, 0.0, 0.0, -2.7], "DD-r²SCAN": [2.8, 1.2, -12.9, 0.0, 0.0, -3.1], "r²SCAN": [3.2, 1.3, -11.8, 0.0, 0.0, -2.9]}, "relaxation_volume_Å3": {"HSE06": -1.5, "DD-r²SCAN": -1.6, "r²SCAN": -1.3}, "slopes_of_the_formation_energy": {"meV_per_%_of_biaxial_strain": {"(0 0 1)": {"HSE06": -88, "DD-r²SCAN": -91, "r²SCAN": -92}}, "meV_per_%_of_strain_under_uniaxial_stress": {"[1 0 0]": {"HSE06": -38, "DD-r²SCAN": -38, "r²SCAN": -39}, "[1 1 0]": {"HSE06": 13, "DD-r²SCAN": 17, "r²SCAN": 16}, "[0 1 0]": {"HSE06": -52, "DD-r²SCAN": -58, "r²SCAN": -56}}}}, {"charge": -2, "net_spin_μB": 0, "structure_in_HSE06": {"point_group_within_0.1_Å": "1", "in_words": "One P has 1 N at 1.53 Å and 3 N at 1.69 to 1.70 Å, and lies on a site of Si, which in the perfect crystal has 4 neighbours at a mean 1.73 Å. One P lies between the sites, with 2 N at 1.78 to 1.79 Å and 1 Si at 2.23 Å. A site of Si, which in the perfect crystal has 4 neighbours at a mean 1.73 Å, is empty, with 4 N at 1.80 to 1.93 Å from its middle.", "nearest_atoms_Å": ["P 1.45 1.54 0.36", "P -1.63 -1.94 -0.18", "N -1.55 -0.42 -0.17", "N -0.12 -2.70 -0.18", "N -2.40 -2.53 -1.58", "N -2.39 -2.54 1.21", "N 1.14 0.07 1.31", "N -0.11 2.17 -0.22", "N 1.03 -0.26 -1.78", "Si 0.07 3.02 1.28"]}, "Bader_charges_and_volumes_in_HSE06": "P +3.58 e and 3.5 Å³; P +0.66 e and 17.4 Å³", "elastic_dipole_eV": {"HSE06": [2.5, 7.7, 8.5, 1.9, 0.7, -0.8], "DD-r²SCAN": [2.6, 8.5, 8.4, 2.0, 0.7, -1.1], "r²SCAN": [3.0, 8.4, 8.7, 1.8, 0.7, -1.0]}, "relaxation_volume_Å3": {"HSE06": 3.9, "DD-r²SCAN": 3.8, "r²SCAN": 4.2}, "relaxation_volume_with_the_Fermi_level_at_the_conduction_band_Å3": {"HSE06": -0.6, "DD-r²SCAN": -0.7, "r²SCAN": -0.4}, "slopes_of_the_formation_energy": {"meV_per_%_of_biaxial_strain": {"(0 0 1)": {"HSE06": -68, "DD-r²SCAN": -77, "r²SCAN": -80}}, "meV_per_%_of_strain_under_uniaxial_stress": {"[1 0 0]": {"HSE06": 17, "DD-r²SCAN": 20, "r²SCAN": 16}, "[1 1 0]": {"HSE06": -28, "DD-r²SCAN": -29, "r²SCAN": -30}, "[0 1 0]": {"HSE06": -48, "DD-r²SCAN": -57, "r²SCAN": -55}}}}], "levels": [{"transition": "(+2/0)", "above_the_valence_band_eV": {"HSE06": 2.89, "DD-r²SCAN": 3.49, "r²SCAN": 2.22}, "growth_of_its_distance_from_the_valence_band_meV_per_GPa": {"HSE06": 13, "DD-r²SCAN": 13, "r²SCAN": 13}, "growth_of_its_distance_from_the_conduction_band_meV_per_GPa": {"HSE06": 0, "DD-r²SCAN": 1, "r²SCAN": 1}}, {"transition": "(0/-2)", "above_the_valence_band_eV": {"HSE06": 4.59, "DD-r²SCAN": 5.21, "r²SCAN": 3.9}, "growth_of_its_distance_from_the_valence_band_meV_per_GPa": {"HSE06": 17, "DD-r²SCAN": 17, "r²SCAN": 17}, "growth_of_its_distance_from_the_conduction_band_meV_per_GPa": {"HSE06": -3, "DD-r²SCAN": -3, "r²SCAN": -3}}], "agreement_of_the_methods": "Each of the defect's volumes and slopes has 3 methods. Of the 18 that aren't close to zero, they agree on every sign, and their range is a median 7% of the largest size. They agree on the order of the charges' volumes.", "series_in_HSE06": {"hydrostatic_pressure": {"volume_change_%": [-1.5, 0.0, 1.5], "pressure_GPa": [3.96, 0.0, -3.74], "band_gap_eV": [5.837, 5.784, 5.731], "charge_+2": {"change_in_formation_energy_meV": [-140, 0, 135], "the_same_at_the_conduction_band_meV": [-33, 0, 29], "mean_distance_from_P_to_its_4_nearest_N_Å": [1.652, 1.659, 1.667]}, "charge_0": {"change_in_formation_energy_meV": [-43, 0, 30], "mean_distance_from_P_to_its_4_nearest_N_Å": [1.646, 1.653, 1.66], "mean_distance_from_P_to_its_3_nearest_N_Å": [1.741, 1.749, 1.756]}, "charge_-2": {"change_in_formation_energy_meV": [80, 0, -102], "mean_distance_from_P_to_its_4_nearest_N_Å": [1.647, 1.653, 1.66], "mean_distance_from_P_to_its_2_nearest_N_Å": [1.778, 1.782, 1.787]}, "(+2/0)_above_the_valence_band_eV": [2.943, 2.895, 2.842], "(0/-2)_above_the_valence_band_eV": [4.647, 4.585, 4.519]}, "biaxial_strain_on_(0 0 1)": {"strain_%": [-2.0, -1.0, 0.0, 1.0, 2.0], "stress_GPa": [-12.24, -6.02, 0.0, 5.8, 11.34], "volume_change_per_unit_strain": 1.59, "band_gap_eV": [5.433, 5.61, 5.784, 5.918, 5.763], "rise_of_the_valence_top_beyond_its_mean_slope_meV": [2, 1, 0, 1, 4], "charge_+2": {"change_in_formation_energy_meV": [-223, -110, 0, 105, 209], "the_same_at_the_conduction_band_meV": [-925, -457, 0, 374, 168], "mean_distance_from_P_to_its_4_nearest_N_Å": [1.644, 1.652, 1.659, 1.667, 1.675]}, "charge_0": {"change_in_formation_energy_meV": [124, 75, 0, -101, -226], "mean_distance_from_P_to_its_4_nearest_N_Å": [1.641, 1.647, 1.653, 1.659, 1.665], "mean_distance_from_P_to_its_3_nearest_N_Å": [1.737, 1.743, 1.749, 1.754, 1.76]}, "charge_-2": {"change_in_formation_energy_meV": [57, 47, 0, -84, -208], "mean_distance_from_P_to_its_4_nearest_N_Å": [1.642, 1.648, 1.653, 1.659, 1.665], "mean_distance_from_P_to_its_2_nearest_N_Å": [1.766, 1.774, 1.782, 1.791, 1.799]}, "(+2/0)_above_the_valence_band_eV": [3.068, 2.987, 2.895, 2.792, 2.677], "(0/-2)_above_the_valence_band_eV": [4.552, 4.571, 4.585, 4.594, 4.595]}, "uniaxial_stress_along_[1 0 0]_unless_another_is_named": {"strain_%": [-1.0, 0.0, 1.0], "stress_GPa": [-3.38, 0.0, 3.43], "volume_change_per_unit_strain": 0.46, "band_gap_eV": [5.732, 5.784, 5.831], "charge_+2": {"direction": ["[1 1 0]", null, "[1 0 0]"], "change_in_formation_energy_meV": [-36, 0, 25], "the_same_at_the_conduction_band_meV": [-140, 0, 119], "mean_distance_from_P_to_its_4_nearest_N_Å": [1.657, 1.659, 1.661]}, "charge_0": {"direction": ["[1 1 0]", null, "[0 1 0]"], "change_in_formation_energy_meV": [-17, 0, -45], "mean_distance_from_P_to_its_4_nearest_N_Å": [1.652, 1.653, 1.654], "mean_distance_from_P_to_its_3_nearest_N_Å": [1.75, 1.749, 1.754]}, "charge_-2": {"direction": ["[1 0 0]", null, "[0 1 0]"], "change_in_formation_energy_meV": [-29, 0, -48], "mean_distance_from_P_to_its_4_nearest_N_Å": [1.651, 1.653, 1.655], "mean_distance_from_P_to_its_2_nearest_N_Å": [1.781, 1.782, 1.789]}, "(+2/0)_above_the_valence_band_eV": [2.904, 2.895, 2.86], "(0/-2)_above_the_valence_band_eV": [4.58, 4.585, 4.584]}}, "run_times": ["HSE06 relaxation and search for lower states of the perfect supercell, in the DFT code (168 atoms): 25 s on one H200.", "HSE06 relaxation and search for lower states, in the DFT code, 3 runs (168 atoms): 25 to 33 s each on one H100.", "HSE06 relaxations and searches for lower states under strain of the perfect supercell, in the DFT code, 4 runs (168 atoms): 36 to 72 s each on one H200.", "HSE06 relaxations and searches for lower states under strain of the perfect supercell, in the DFT code (168 atoms): 38 s on one H100.", "HSE06 relaxations and searches for lower states under strain, in the DFT code, 3 runs (168 atoms): 131 to 158 s each on one H100.", "DD-r²SCAN relaxation and search for lower states of the perfect supercell, in the DFT code (168 atoms): 33 s on one H100.", "DD-r²SCAN relaxation and search for lower states, in the DFT code, 3 runs (168 atoms): 31 to 37 s each on one H100.", "r²SCAN relaxation and search for lower states of the perfect supercell, in the DFT code (168 atoms): 95 s on 8 vCPUs (AMD EPYC).", "r²SCAN relaxation and search for lower states, in the DFT code, 3 runs (168 atoms): 110 to 350 s each on 8 vCPUs (AMD EPYC, Intel Xeon)."]}